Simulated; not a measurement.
{"formula": "Ca4Rh8P7", "space_group": "P2_1/m", "property": "orbital make-up of the electronic states", "method": {"name": "r²SCAN, with Löwdin's projections of the states", "program": "our DFT code", "known_error": "In our tests on 61 crystals, our DFT code and VASP agreed within 0.05 eV on a centre and 1 point on a share nine times in ten, but another choice of orbitals often changes a share by 10 to 60% of itself, and typically moves a centre by 0.1 eV, or by 0.3 for an early metal's d and 0.7 for a metal's p."}, "notes": ["Our DFT code projects the states on free atoms' orbitals, made orthogonal by Löwdin's method, and our own script averages over energy, so counts and shares are approximate.", "A shell's centre is the mean energy of the middle 80% of its filled states, over all its element's atoms, and its marks are the means around their 10% and 90% points. Its count includes its share of the bonds, so a formally empty shell has one too.", "Energies are from the Fermi level, and states are counted down to −12 eV, or −17 for P 3p. A shell may have gaps between its marks, so its centre is a mean and needn't be a level. Weight in a distant band can pull a mark far out, and the centre too.", "Densities of states are of both spins, and are converged to about 5%, except beside narrow peaks and in dips. Those at the Fermi level are averaged over about 0.1 eV, so beside a steep edge they take in its tail.", "The rest of the states lies in shells that aren't named, such as most elements' outer s, or in no orbital, as between the atoms. Most metals' empty p shells aren't projected on, so their neighbours' counts and shares take in part of that weight.", "The empty d shell of Ca is projected on for the shares, and not for the counts.", "The d shell of Ca is wide enough to take in part of the neighbours' states, so its weight at the Fermi level can be too high."], "structure": {"cell": {"a": 12.522, "b": 3.945, "c": 13.052, "beta": 99.08}, "sites": [["Ca", "2e", 0.0147, 0.25, 0.2084], ["Ca", "2e", 0.6032, 0.25, 0.7092], ["Ca", "2e", 0.7139, 0.25, 0.0638], ["Ca", "2e", 0.7817, 0.25, 0.3941], ["Rh", "2e", 0.0537, 0.25, 0.4525], ["Rh", "2e", 0.1634, 0.25, 0.7741], ["Rh", "2e", 0.2279, 0.25, 0.1045], ["Rh", "2e", 0.4167, 0.25, 0.5009], ["Rh", "2e", 0.4853, 0.25, 0.9252], ["Rh", "2e", 0.5614, 0.25, 0.2247], ["Rh", "2e", 0.8399, 0.25, 0.6404], ["Rh", "2e", 0.9244, 0.25, 0.9711], ["P", "2e", 0.028, 0.25, 0.6277], ["P", "2e", 0.1104, 0.25, 0.9394], ["P", "2e", 0.2393, 0.25, 0.4241], ["P", "2e", 0.3451, 0.25, 0.7829], ["P", "2e", 0.4102, 0.25, 0.0872], ["P", "2e", 0.5534, 0.25, 0.4], ["P", "2e", 0.8119, 0.25, 0.8117]], "relaxed_in": "r²SCAN", "starting_structure": "a guess, made by putting other elements into another crystal's structure, and relaxing or resizing it with learned potentials"}, "values": {"filled_shells": {"Rh 4d": {"electrons_per_atom": 8.4, "centre_eV": -3.33, "lower_mark_eV": -5.8, "upper_mark_eV": -1.3}, "P 3p": {"electrons_per_atom": 3.7, "centre_eV": -4.53, "lower_mark_eV": -6.3, "upper_mark_eV": -1.0}}, "states_at_the_fermi_level_per_eV_per_atom": 0.44, "mean_states_per_eV_per_atom_in_ranges_from_the_fermi_level": {"−1.5 to 0 eV": 0.48, "−0.3 to 0 eV": 0.44, "0 to 0.3 eV": 0.39, "0 to 1.5 eV": 0.47}, "shares_at_the_fermi_level_percent": {"Rh 4d": 45, "P 3p": 28, "Ca 3d": 15, "the rest": 12}, "states_at_the_fermi_level_per_eV_per_atom_of_its_element": {"Ca 3d": 0.32, "Rh 4d": 0.46, "P 3p": 0.34}}, "ground_state": {"method": "r²SCAN", "program": "our DFT code", "energy_above_hull_meV_per_atom": 0, "magnetic_order": "none"}, "notes_on_the_results": {"notes": ["Within 1.5 eV of the Fermi level the density of states, per eV and atom and averaged over about 0.1 eV, is highest (0.68) at +0.85 eV. Within 1.5 eV of the Fermi level it is lowest (0.31) at +0.55 eV."]}, "run_times": {"this_property": ["Our DFT code, r²SCAN single point with density of states, 2 runs (38 atoms, 81 k-points, 510-point k-mesh for the density of states): 7.0 to 8.0 min each on 16 vCPUs (Intel Xeon).", "Of these, the runs added for the analysis of the shells (methods run: r²SCAN) used 2.1 vCPU-hours.", "Of these, the runs added for the analysis of the Fermi level (methods run: r²SCAN) used 1.9 vCPU-hours.", "A calculation may also rest on runs that weren't added for it."]}}